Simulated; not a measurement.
{"formula": "FrKF4", "space_group": "C2/c", "property": "relaxed structure and formation energy", "method": {"name": "r²SCAN", "program": "dft", "known_error": "On oxides and halides in our tests, it missed measured formation enthalpies by 0.07 eV per atom and volumes by 1% on average."}, "notes": ["DFT took every step of the relaxation. No distortion of lower symmetry was looked for, except any that an order of spins or orbitals brings, so the crystal may be unstable against one.", "The values with spin–orbit coupling rest on a further run, with no atom moved and the spins started along c. All the others leave it out.", "The hull is built from a list of measured and predicted phases of these elements, in the same method. Most of those were relaxed by a learned potential and then loosely by DFT, which in a few left the potential's cell as it was.", "A label such as F1 counts that element's sites, in the structure's order.", "The formation energy is relative to bcc Fr (a calculated form, as the solid has never been made), bcc K and F₂ molecules.", "Our list of phases has no other structure of this formula, so none was compared.", "Nearly all the compounds of Fr from which the hull is built are copies of like elements' compounds, so a missing competing phase is likelier than usual.", "Francium has no stable isotope, so this crystal is radioactive.", "Its gap is called direct or indirect in the zone of the magnetic cell, which is twice as large as the crystal's primitive cell and folds its bands.", "Where the moments lie on non-metals, the gap in r²SCAN can be far narrower than a hybrid functional's.", "With spin–orbit coupling a gap in r²SCAN is usually too narrow, so it needn't be nearer the real one than the gap without.", "r²SCAN can choose the wrong magnetic order, or give one to a crystal that really has none."], "caution": "Some of these results are doubtful; see the notes after them.", "structure": {"cell": {"a": 10.711, "b": 11.2, "c": 7.234, "beta": 133.74}, "sites": [["Fr", "4e", 0, 0.1404, 0.25], ["K", "4e", 0, 0.5418, 0.25], ["F", "8f", 0.135, 0.3586, 0.1927], ["F", "8f", 0.249, 0.0103, 0.2474]], "relaxed_in": "r²SCAN", "before_relaxation": {"source": "a guess, made by putting other elements into another crystal's structure, with its cell estimated from like compounds, by learned potentials and a fit to DFT's volumes", "space_group": "C2/c", "cell": {"a": 10.433, "b": 10.884, "c": 7.164, "beta": 133.34}, "sites": [["Fr", "4e", 0, 0.1451, 0.25], ["K", "4e", 0, 0.5518, 0.25], ["F", "8f", 0.134, 0.3539, 0.1981], ["F", "8f", 0.2348, 0.0044, 0.2489]]}}, "values": {"formation_energy_eV_per_atom": -1.986, "energy_above_hull_meV_per_atom": 34, "band_gap_eV": 2.49, "gap_is_direct": false, "least_direct_gap_eV": 2.5, "density_g_per_cm3": 3.58, "volume_Å3_per_atom": 26.12, "magnetic_order": "antiferromagnetic", "kind_of_order_is_decided_in_this_method": true, "net_moment_μB_per_formula_unit": 0.0, "formation_energy_with_spin_orbit_eV_per_atom": -1.989, "band_gap_with_spin_orbit_eV": 2.34, "dimensions_of_bonding": 3, "is_polar": false, "nearest_neighbours_Å": {"F–F": 1.97, "K–F": 2.68, "Fr–F": 3.01}, "neighbours": {"Fr": "8 F at 3.01 to 3.12 Å", "K": "8 F (2 at 2.68 and 6 at 2.70 Å)", "F1": "1 F at 1.97 Å, 2 K at 2.68 and 2.70 Å and 2 Fr at 3.01 and 3.12 Å", "F2": "1 F at 1.97 Å, 2 K at 2.70 Å and 2 Fr at 3.05 and 3.10 Å"}, "shortest_distances_of_other_pairs_Å": {"K–K": 3.74}, "lowest_mixture_of_other_formulas": [{"formula": "FrF2", "space_group": "I4/mmm", "share_of_atoms": 0.5, "formation_energy_eV_per_atom": -1.992, "structure_is_by_analogy": true}, {"formula": "KF2", "space_group": "I4/mmm", "share_of_atoms": 0.5, "formation_energy_eV_per_atom": -2.048, "structure_is_from": "our own calculations"}], "energy_above_that_mixture_meV_per_atom": 34}, "notes_on_the_results": {"notes": ["Started from a learned potential's guess instead, DFT relaxes the crystal into another form, which isn't clearly lower.", "The relaxed crystal is itself among the listed phases, one built by analogy with a form of CsKF₄."]}, "run_times": {"relaxation_and_ground_state": ["The learned potential PET-MAD, first guess at the structure, which DFT may not use (12 atoms): 15 s on 4 vCPUs (Intel Xeon).", "r²SCAN single point, 130 runs: from 13 s (12 atoms, 48 k-points, light settings) to 2.5 min (12 atoms, 48 k-points, spin-polarised, light settings) on 4 vCPUs, summing to 2.5 h.", "r²SCAN single point, 15 runs (spin-polarised): from 10 s (24 atoms, 24 k-points, light settings) to 86 s (12 atoms, 128 k-points) on 16 vCPUs, summing to 8.7 min.", "r²SCAN relaxation, 5 runs (spin-polarised): from 16 s (12 atoms, 72 k-points, 2 steps) to 4.0 min (24 atoms, 72 k-points, 6 steps) on 16 vCPUs, summing to 7.0 min.", "r²SCAN single point with band energies, 3 runs (24 atoms, spin-polarised): from 30 s (12 k-points, bands at 13 k-points) to 54 s (64 k-points, bands at 20 k-points) on 16 vCPUs, summing to 2.1 min.", "r²SCAN+SOC single point with band energies, 2 runs (24 atoms, 12 k-points): 5.1 min (bands at 13 k-points) and 64 min (with a search for the band edges over many further k-points) on 16 vCPUs (Intel Xeon).", "Together these used 33 vCPU-hours."]}}